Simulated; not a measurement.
{"material": "P2₁/c As₂Se₃(010) on F-43m GaSb(110)", "family": "junctions of semiconductors and insulators", "design": {"substrate": "GaSb", "film": "As2Se3", "fit": 1}, "method": "One abrupt interface between two stoichiometric slabs in vacuum, at 0 K, with the film strained to the substrate. Indices are on the axes of each space group's standard setting. Each crystal was relaxed beforehand in r²SCAN+rVV10 in VASP. The learned potential PET-MAD ranked its faces and endings, and with D3 chose the arrangement, and but for magnetic metals and some other magnets set the film's thinning and inner displacements and each slab's far face, which DFT holds as they are. r²SCAN+rVV10 in our DFT code (PAW, 480 eV, dipole correction) relaxed up to 6 Å on each side of the interface, and the same atoms of each slab alone, for up to three pairs of endings. The values are those of the pair with the highest work of separation less the cost of its two cuts, which is the potential's less what the bare slabs gain in DFT. Band edges are those of the unstrained bulk crystals in HSE06, plus any spin–orbit shift from r²SCAN in VASP, lined up by the atoms' potentials in each slab's middle, and followed to the interface along any field there.", "check_against_measurements": {"summary": "The valence offsets were compared with published measurements on 103 pairs, whatever face was measured, and the conduction offsets on 40, many of them derived from measured gaps. They were 0.91 and 0.93 eV off (root mean square). Half of the valence offsets were within 0.38 eV, but 19 missed by over 1 eV, and the worst by 3.9 eV. Sorted afterwards, those with a face that is said to be made neutral by a partly filled plane, or with a warning of a field, did no better than predicting no change, and those with a gap of over 6 eV were about 1.2 eV off. The work and the dipole are unchecked. About a fifth of the library was added after this comparison: most of its magnets, ordered alloys and semimetals, every crystal of over 24 atoms, and those with Pr, Nd or a noble gas.", "properties": {"valence offset": {"bar": "missed, with a mean error in a change of 0.92 eV, against a bar of 0.35 and 1.76 for predicting no change", "least_change_taken_as_resolved": "0.95 eV"}, "conduction offset": {"bar": "missed, with a mean error in a change of 0.70 eV, against a bar of 0.35 and 1.42 for predicting no change", "least_change_taken_as_resolved": "0.95 eV"}}}, "known_limit": "Our DFT code often warns that a k-mesh, which is shifted off Γ, lacks the crystal's symmetry. For 107 bulk crystals with that warning, the HSE06 gaps were within 0.1 eV of VASP's. Its effect on the slabs is untested.", "warnings": ["Nothing tests how far the two crystals would react in time, or whether this interface could be grown. Other faces, endings or oxygen contents can give very different values."], "substrate": {"formula": "GaSb", "space_group": "F-43m", "lattice_lengths_A": [6.11, 6.11, 6.11], "face": "(110)", "cells_in_the_ending": 1, "outer_planes_before_relaxing": "GaSb, GaSb at 2.2 Å", "on_the_relaxed_bare_face": "each element's outermost atom lies at a depth of 0.0 Å for Sb and 0.8 Å for Ga", "hse06_gap_eV": 0.61, "r2scan_rvv10_gap_without_spin_orbit_coupling_eV": 0.49, "spin_orbit_coupling_included": true, "bare_ionisation_energy_eV": 4.57, "bare_electron_affinity_eV": 3.95}, "film": {"formula": "As2Se3", "space_group": "P2_1/c", "lattice_lengths_A": [4.306, 9.982, 12.828], "face": "(010)", "cells_in_the_ending": 1, "outer_planes_before_relaxing": "Se₂, As₂Se at 1.0 Å, As₂Se at 2.2 Å, Se₂ at 3.0 Å", "on_the_relaxed_bare_face": "each element's outermost atom lies at a depth of 0.0 Å for Se and 0.8 Å for As", "note": "The lattice lengths are the unstrained crystal's, and the bare levels the strained film's.", "hse06_gap_eV": 1.96, "r2scan_rvv10_gap_without_spin_orbit_coupling_eV": 1.47, "spin_orbit_coupling_included": true, "bare_ionisation_energy_eV": 5.68, "bare_electron_affinity_eV": 3.72}, "fit": "1 cell of As₂Se₃(010) on 2 of GaSb(110), with [100] along [1-10], in 52.8 Å² and 94 atoms; the film is strained by +1.1% and +0.1% in the plane and −0.1% along its normal", "values": {"valence_offset_eV": -1.12, "conduction_offset_eV": 0.23, "work_of_separation_J_per_m2": 0.36, "shortest_distance_across_A": 2.59, "interface_dipole_eV": -0.0, "alignment": "straddling (type I), with the lower conduction edge in GaSb and the higher valence edge in GaSb"}, "standard_errors": {}, "definitions": {"valence_offset_eV": "The film's valence edge less the substrate's.", "conduction_offset_eV": "The film's conduction edge less the substrate's.", "work_of_separation_J_per_m2": "The energy to part the interface into two relaxed slabs, with the film still strained.", "shortest_distance_across_A": "The shortest distance between an atom of the substrate and one of the film.", "interface_dipole_eV": "How far joining raises the film's levels against the substrate's, from where a common vacuum level puts them."}, "search": ["the learned potential PET-MAD, with D3's dispersion, relaxed 32 placings, and has a work of separation of 0.42 J/m² for this one", "GaSb ends, before relaxing and in one cell of its face, in GaSb, GaSb at 2.2 Å", "As₂Se₃ ends, before relaxing and in one cell of its face, in Se₂, As₂Se at 1.0 Å, As₂Se at 2.2 Å, Se₂ at 3.0 Å"], "other_endings": [], "bonding": "shortest distance across 2.59 Å (Se–Ga, the film's atom first); contacts within 1.17 times their covalent radii and 0.7 Å of both atoms' shortest: Se–Ga 3.8 per nm² at 2.59–2.60 Å", "structure": {"cell_A": [[4.32, 0.0, 0.0], [0.0, 12.219, 0.0], [0.0, 0.0, 60.48]], "symbols": "Ga Sb Ga Sb Ga Sb Ga Sb Ga Sb Ga Sb Ga Sb Ga Sb Ga Sb Ga Sb Ga Sb Ga Sb Ga Sb Ga Sb Ga Sb Ga Sb Ga Sb Ga Sb Ga Sb Ga Sb Ga Sb Ga Sb Se Se As As Se Se As As Se Se Se Se As As Se Se As As Se Se Se Se As As Se Se As As Se Se Se Se As As Se Se As As Se Se Se Se As As Se Se As As Se Se", "substrate_atoms": 44, "positions_from_the_learned_potential_A": [[4.31, 0.46, 7.52], [2.15, 1.74, 6.74], [2.16, 3.03, 9.07], [0.0, 4.57, 9.2], [0.0, 0.01, 11.35], [2.16, 1.55, 11.31], [2.16, 3.05, 13.49], [0.0, 4.58, 13.49], [0.0, 0.0, 15.65], [2.16, 1.53, 15.65], [2.16, 3.05, 17.81], [0.0, 4.58, 17.81], [0.0, 0.0, 19.97], [2.16, 1.53, 19.97], [2.16, 3.05, 22.13], [0.0, 4.58, 22.13], [4.3, 12.18, 24.32], [2.14, 1.5, 24.27], [2.15, 3.01, 26.44], [4.3, 4.53, 26.37], [0.12, 0.33, 28.42], [2.28, 1.8, 28.77], [4.31, 6.57, 7.52], [2.15, 7.85, 6.74], [2.16, 9.14, 9.07], [0.0, 10.68, 9.2], [0.0, 6.12, 11.35], [2.16, 7.66, 11.31], [2.16, 9.16, 13.49], [0.0, 10.69, 13.49], [0.0, 6.11, 15.65], [2.16, 7.64, 15.65], [2.16, 9.16, 17.81], [0.0, 10.69, 17.81], [0.0, 6.11, 19.97], [2.16, 7.64, 19.97], [2.16, 9.16, 22.13], [0.0, 10.69, 22.13], [0.01, 6.13, 24.29], [2.17, 7.67, 24.31], [2.14, 9.14, 26.54], [4.32, 10.69, 26.51], [4.19, 6.16, 28.45], [2.04, 7.66, 28.75], [1.84, 5.02, 53.74], [1.86, 10.49, 53.59], [3.39, 3.35, 52.9], [3.42, 12.17, 52.76], [4.17, 7.78, 52.7], [1.99, 1.67, 51.77], [1.26, 6.07, 51.67], [1.23, 9.43, 51.55], [4.01, 4.4, 50.84], [4.02, 11.13, 50.68], [3.72, 7.55, 48.79], [3.71, 2.04, 48.51], [2.17, 9.24, 47.91], [2.14, 0.39, 47.69], [1.39, 4.76, 47.7], [3.55, 10.87, 46.69], [4.3, 6.5, 46.69], [0.02, 3.13, 46.47], [1.55, 8.14, 45.87], [1.55, 1.44, 45.59], [1.76, 5.04, 43.8], [1.76, 10.57, 43.52], [3.29, 3.35, 42.92], [3.34, 12.21, 42.7], [4.08, 7.84, 42.72], [1.92, 1.73, 41.69], [1.17, 6.11, 41.71], [1.13, 9.46, 41.49], [3.92, 4.46, 40.89], [3.91, 11.15, 40.61], [3.72, 7.55, 38.82], [3.71, 2.04, 38.54], [2.17, 9.24, 37.94], [2.14, 0.39, 37.72], [1.39, 4.76, 37.73], [3.55, 10.87, 36.72], [4.3, 6.5, 36.72], [0.02, 3.13, 36.5], [1.55, 8.14, 35.9], [1.55, 1.44, 35.62], [2.04, 5.01, 33.68], [2.09, 10.5, 33.53], [3.56, 3.37, 32.87], [3.64, 12.13, 32.76], [0.09, 7.79, 32.45], [2.12, 1.67, 32.02], [1.55, 6.07, 31.51], [1.52, 9.43, 31.36], [4.32, 4.49, 30.52], [4.08, 11.04, 30.54]], "relaxed_positions_A": [[4.31, 0.46, 7.52], [2.15, 1.74, 6.74], [2.16, 3.03, 9.07], [0.0, 4.57, 9.2], [0.0, 0.01, 11.35], [2.16, 1.55, 11.31], [2.16, 3.05, 13.49], [0.0, 4.58, 13.49], [0.0, 0.0, 15.65], [2.16, 1.53, 15.65], [2.16, 3.05, 17.81], [0.0, 4.58, 17.81], [0.0, 0.0, 19.97], [2.16, 1.53, 19.97], [2.16, 3.05, 22.13], [0.0, 4.58, 22.13], [4.3, 12.2, 24.3], [2.14, 1.51, 24.29], [2.15, 3.05, 26.44], [4.3, 4.58, 26.4], [0.14, 0.32, 28.43], [2.29, 1.79, 28.75], [4.31, 6.57, 7.52], [2.15, 7.85, 6.74], [2.16, 9.14, 9.07], [0.0, 10.68, 9.2], [0.0, 6.12, 11.35], [2.16, 7.66, 11.31], [2.16, 9.16, 13.49], [0.0, 10.69, 13.49], [0.0, 6.11, 15.65], [2.16, 7.64, 15.65], [2.16, 9.16, 17.81], [0.0, 10.69, 17.81], [0.0, 6.11, 19.97], [2.16, 7.64, 19.97], [2.16, 9.16, 22.13], [0.0, 10.69, 22.13], [0.01, 6.14, 24.28], [2.18, 7.66, 24.31], [2.14, 9.16, 26.51], [4.32, 10.7, 26.5], [4.17, 6.18, 28.5], [2.03, 7.7, 28.76], [2.04, 4.94, 53.73], [2.06, 10.41, 53.58], [3.59, 3.27, 52.89], [3.62, 12.08, 52.75], [4.36, 7.7, 52.69], [2.19, 1.58, 51.76], [1.46, 5.98, 51.66], [1.43, 9.34, 51.54], [4.21, 4.32, 50.83], [4.21, 11.04, 50.67], [3.91, 7.47, 48.78], [3.91, 1.95, 48.5], [2.37, 9.15, 47.9], [2.34, 0.31, 47.68], [1.59, 4.67, 47.69], [3.75, 10.78, 46.68], [4.5, 6.41, 46.68], [0.21, 3.05, 46.46], [1.75, 8.06, 45.86], [1.75, 1.36, 45.58], [1.95, 4.96, 43.79], [1.96, 10.49, 43.51], [3.49, 3.27, 42.91], [3.53, 12.13, 42.69], [4.28, 7.76, 42.71], [2.12, 1.65, 41.68], [1.37, 6.02, 41.7], [1.33, 9.38, 41.48], [4.12, 4.38, 40.88], [4.11, 11.07, 40.6], [3.91, 7.47, 38.81], [3.91, 1.95, 38.53], [2.37, 9.15, 37.93], [2.34, 0.31, 37.71], [1.59, 4.67, 37.72], [3.75, 10.78, 36.71], [4.5, 6.41, 36.71], [0.21, 3.05, 36.49], [1.75, 8.06, 35.89], [1.75, 1.36, 35.61], [2.02, 5.01, 33.67], [2.06, 10.56, 33.52], [3.51, 3.32, 32.94], [3.64, 12.11, 32.72], [0.09, 7.79, 32.44], [2.11, 1.7, 31.96], [1.54, 6.05, 31.49], [1.52, 9.43, 31.33], [4.32, 4.5, 30.46], [4.04, 10.98, 30.47]], "largest_force_eV_per_A": 0.035}, "run_times": ["structure search with the learned potential PET-MAD and D3 (94 atoms): 284 s on 16 vCPUs (AMD EPYC).", "r²SCAN+rVV10 potentials and edges of a bulk crystal in our DFT code, 2 runs (2 to 20 atoms): 4 to 7 s each on 16 vCPUs (AMD EPYC).", "HSE06 band edges of a bulk crystal in our DFT code, 2 runs (2 to 20 atoms): 8 to 35 s each on 16 vCPUs (AMD EPYC).", "r²SCAN+rVV10 relaxation of a slab in our DFT code, 3 runs (44 to 94 atoms): 71 to 449 s each on 16 vCPUs (Intel Xeon).", "r²SCAN+rVV10 single point of a slab in our DFT code, 3 runs (44 to 94 atoms): 27 to 203 s each on 16 vCPUs (AMD EPYC, Intel Xeon)."]}